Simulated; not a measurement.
{"reaction": "SiCl3(CH2CH2CH3) + SiH3NHSiH3 → SiCl2(N(SiH3)2)(CH2CH2CH3) + HCl", "site": "SiH3NHSiH3 stands for an imide bridge. The surface is silicon nitride.", "what": "Exchange. It breaks Si–Cl and H–N, and makes Si–N and H–Cl.", "about": "In area-selective deposition, unwanted growth often starts at a few sites or flaws of the surface that should stay bare. This is one first reaction at such a site, of a precursor, a fragment of one, an inhibitor, a co-reactant or a by-product. The second reactant is a small molecule that stands for one site of a surface, and its other groups only cap the bonds that would go on into the solid. It's free in the gas, so it lacks the solid's stiffness, crowding and neighbouring sites, and a cap that bends round and binds can set a value or a trend. Each molecule is taken as a monomer, though some dimerise, as many of Al's do. The entropies and rates are those of two free molecules, so they don't give a chance of sticking to a surface. The reaction was listed by rule, so the same pair may react faster in another way, and its molecules may never have been made. A complex may be held by a cap, and needn't be the lowest. Formulas show which atoms were joined at the start, and no multiple bonds.", "method": {"program": "PySCF 2.15.1, in Gaussian basis sets with density fitting. Elements beyond Kr have scalar-relativistic core potentials, and lighter ones no relativity.", "search": "The learned potential OrbMol-v2 searched each molecule's shapes, conformers and spins. It sought the path from random guesses with the bonds half made, and by drawing the free molecules together, and followed each saddle down on both sides. Isomers of one complex are taken to interconvert freely.", "structures": "The lowest few forms of each molecule and the lowest path's saddles were relaxed in ωB97X-D3(BJ), in def2-TZVP with def2-SVP on C and H. So were that path's intermediates, and the reactants' complex and the deepest one where the potential binds them by over 34 kJ/mol, in one whole spin. That functional also gave the harmonic vibrations (by finite differences), the dipoles, the Mayer bond orders and the Hirshfeld charges, whose free atoms are spherical, spin-restricted Hartree–Fock ones.", "energies": "Single points on those structures in def2-TZVPD, with no counterpoise correction. ωB97M-V is the main method, and each molecule has the spin that is lowest in it. Open shells are unrestricted, and so is a singlet saddle, pair's complex or molecule with a partly filled d shell, where ωB97X-D3(BJ) finds that lower. Those states were tested for stability only in that functional, from which the others start. The d⁰ molecules of Cr, Ru and Os were tested too, unless a doubt says otherwise, but are taken as open shells only where all four functionals prefer that by 8 kJ/mol or more, since exact exchange favours it. Other singlet molecules are restricted and untested. r²SCAN has no exact exchange, and usually puts barriers too low. Spin–orbit coupling is left out, but for the levels of free O, OH and halogen atoms, which are from separate first-order PBE0 runs in our DFT code.", "CCSD(T)": "On restricted Hartree–Fock orbitals with a frozen core, in def2-TZVPP, plus MP2's change on going to def2-QZVPP. It isn't extrapolated to a complete basis. Transition metals' outer s and p shells, and the d shells of Ga to Br and In to I, are correlated in these valence bases with no counterpoise correction, which overbinds their saddles and complexes (by up to 26 kJ/mol, or 39%, in a few tests in MP2).", "thermal_terms": "Ideal gases at 1 bar, of rigid rotors with unscaled harmonic vibrations, each in one conformer. The entropy of modes under about 100 cm⁻¹ is damped by Grimme's formula. All the methods share these terms.", "rates": "Transition-state theory from the free reactants over each saddle, with Eckart's tunnelling. That is in series with their meeting, as hard spheres 5 Å across, and with the products' parting, by detailed balance with such a meeting (or for a single product, with its falling apart at kT/h). They're forward rates, in the limit of high pressure, with any complex in a steady state. An error of 10 kJ/mol changes one eightfold at 300 °C. The shared entropies' error can be tenfold too, and isn't in the spread."}, "known_errors": ["Against measurements on small molecules, ωB97M-V missed three of our five marks. Its reaction enthalpies are off by 7 kJ/mol on average (8%) in 27 cases with no transition metal, which passed, and by 20 (24%) in 14 with one, which missed. Its 16 rates of abstraction are off threefold on average, which passed. Its 12 other rates are off twentyfold, and their changes between like cases by 106%, which missed. The worst are its only two of transition metals: Ti(NMe2)4 with NH3 is ten million times too slow, for no known reason, and Fe(CO)4 with H2, which changes spin, 20,000 times too fast. Its 20 activation energies are off by 7 kJ/mol (42%), which missed. In that order CCSD(T), which lacks that Ti case, is off by 6%, 16%, elevenfold, eightfold and 21%. Four more cases have no calculated rate. Nearly all the rates are of silanes and germanes, and none is of Mo, W, Ru, Rh or Ir, nor of an exchange between centres, a silylation, an addition to an oxo or a transfer of O.", "In 47 random cases with a rate, most of them small, a separate search from other random starts gave one over ten times higher in 1 (2%), by 300,000 times, and over ten times lower in 2.", "DFT refines only the potential's lowest saddle for a stage, unless that fails. ", "No site's model was checked against a measurement on a surface. So a small difference between two sites may be chance."], "molecules": {"SiCl3(CH2CH2CH3)": {"spin": "singlet", "reacting_bonds": ["Si–Cl 2.04 Å, order 1.20"], "charges_e": ["Si +0.36"], "dipole_D": 2.25, "symmetry_number": 1}, "SiH3NHSiH3": {"spin": "singlet", "reacting_bonds": ["H–N 1.01 Å, order 0.91"], "dipole_D": 0.92, "symmetry_number": 2}, "SiCl2(N(SiH3)2)(CH2CH2CH3)": {"spin": "singlet", "reacting_bonds": ["Si–N 1.70 Å, order 1.15"], "charges_e": ["Si +0.40"], "dipole_D": 2.16, "symmetry_number": 1}, "HCl": {"spin": "singlet", "reacting_bonds": ["H–Cl 1.28 Å, order 0.99"], "dipole_D": 1.26, "symmetry_number": 1}}, "reaction_enthalpy_at_298_K_kJ_mol": {"ωB97M-V": 12.4, "PW6B95-D3(BJ)": 11.2, "PBE0-D3(BJ)": 14.8, "r²SCAN-D4": 18.6, "CCSD(T)": 12.2, "range": "7.4 kJ/mol, 53% of their mean size", "signs": "agree"}, "of_which_zero_point_kJ_mol": -6.4, "reaction_entropy_at_298_K_J_mol_K": -45.9, "ωB97M-V_reaction_free_energy_at_1_bar_kJ_mol": {"100 °C": 29.2, "200 °C": 33.2, "300 °C": 37.0, "400 °C": 40.6}, "paths": [{"whole_spin": "singlet", "tries": 184, "path": "The lowest found. A lower one may exist.", "stages": [{"saddle_between": "the reactants' complex and the products' complex, by descents on the potential, whose saddle is like this one", "imaginary_mode_cm-1": "134i", "enthalpy_over_the_free_reactants_at_298_K_kJ_mol": {"ωB97M-V": 68.1, "PW6B95-D3(BJ)": 67.1, "PBE0-D3(BJ)": 62.5, "r²SCAN-D4": 70.0, "range": "7.5 kJ/mol, 11% of their mean size", "signs": "agree"}, "of_which_zero_point_kJ_mol": 5.3, "entropy_at_298_K_J_mol_K": -206.6, "parting": ["Si–Cl 2.82 Å, order 0.35", "H–N 1.09 Å, order 0.67"], "forming": ["Si–N 1.82 Å, order 0.89", "H–Cl 1.84 Å, order 0.32"], "charge_on_the_first_reactants_atoms_e": -0.24, "structure_Å": "C 0.00 0.00 0.00; H 1.05 0.14 -0.30; H -0.12 -1.04 0.33; H -0.63 0.14 -0.90; C -0.39 0.97 1.11; H 0.25 0.81 1.99; H -0.22 2.01 0.78; C -1.86 0.80 1.53; H -2.04 -0.23 1.86; H -2.53 1.03 0.69; Si -2.33 1.93 2.92; Cl -0.99 3.27 3.66; Cl -0.94 -0.01 4.42; Cl -3.77 3.20 2.08; Si -3.56 2.43 5.69; H -4.69 1.86 6.46; H -2.30 2.39 6.45; H -3.90 3.77 5.18; N -3.39 1.32 4.27; H -2.69 0.54 4.60; Si -4.96 0.62 3.74; H -5.25 -0.48 4.68; H -5.98 1.68 3.83; H -4.78 0.12 2.36"}]}], "rates": {"°C": [100, 200, 300, 400], "log10_rate_constant_cm3_per_molecule_and_s": {"ωB97M-V": [-26.7, -24.5, -23.0, -21.9], "PW6B95-D3(BJ)": [-26.6, -24.4, -22.9, -21.8], "PBE0-D3(BJ)": [-25.9, -23.9, -22.5, -21.5], "r²SCAN-D4": [-27.0, -24.7, -23.2, -22.1], "range": [1.1, 0.8, 0.7, 0.6]}, "ωB97M-V_log10_chance_per_collision": [-17.2, -15.0, -13.6, -12.5], "ωB97M-V_limited_at_300_°C_by": "a saddle", "ωB97M-V_tunnelling_factor_at_the_highest_saddle": [1.0, 1.0, 1.0, 1.0]}, "doubts": ["Some of these results are doubtful; see the notes after them."], "notes_on_the_results": {"doubts": ["On the potential the singlet saddle's descent towards the reactants stops in a strained form, about 44 kJ/mol over them. The way between the two wasn't sought, so the barrier may be higher."]}, "run_times": ["search over shapes, conformers and spins, with the learned potential OrbMol-v2, 4 runs (2 to 22 atoms): 10 to 86 s each on 4 vCPUs (AMD EPYC).", "ωB97X-D3(BJ) relaxations and vibrations, and single points in four functionals, in PySCF (14 atoms): 528 s on 8 vCPUs (AMD EPYC).", "ωB97X-D3(BJ) relaxations and vibrations, and single points in four functionals, in PySCF, 2 runs (2 to 10 atoms): 8 to 154 s each on 4 vCPUs (AMD EPYC, Intel Xeon).", "ωB97X-D3(BJ) relaxations and vibrations, and single points in four functionals, in PySCF (22 atoms): 1,341 s on 16 vCPUs (AMD EPYC).", "search for a reaction's path, with the learned potential OrbMol-v2, 2 runs (24 atoms): 1,026 to 1,370 s each on 16 vCPUs (AMD EPYC).", "ωB97X-D3(BJ) saddle search and vibrations, and single points in four functionals, in PySCF (24 atoms): 2,416 s on 16 vCPUs (Intel Xeon).", "CCSD(T) in a triple-zeta basis, and MP2 in that and a quadruple-zeta one, in PySCF (14 atoms): 1,480 s on 16 vCPUs (Intel Xeon).", "CCSD(T) in a triple-zeta basis, and MP2 in that and a quadruple-zeta one, in PySCF (10 atoms): 98 s on 8 vCPUs (AMD EPYC).", "CCSD(T) in a triple-zeta basis, and MP2 in that and a quadruple-zeta one, in PySCF (22 atoms): 4,902 s on 32 vCPUs (AMD EPYC).", "CCSD(T) in a triple-zeta basis, and MP2 in that and a quadruple-zeta one, in PySCF (2 atoms): 4 s on 4 vCPUs (AMD EPYC)."]}